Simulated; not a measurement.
{"formula": "ZnPtTeO6", "space_group": "P4_2nm", "property": "effective masses", "method": {"name": "r²SCAN without spin–orbit coupling or phonons, as the bare bands' conductivity masses, averaged over each edge's carriers at 300 K", "program": "The DFT code and BoltzTraP2 26.3.1"}, "notes": ["A carrier's mass is the harmonic mean over directions.", "The distance to the next band is the least at one k-point, among the states within 0.1 eV of the edge.", "Spin–orbit coupling on its heavy atoms can change the masses markedly.", "The remaining notes are on the crystal's structure and ground state.", "The gap of an oxide of Zn, Cd, In or tetravalent Sn in r²SCAN is often half the real one."], "caution": "Some of these results are doubtful; see the notes after them.", "structure": {"cell": {"a": 4.613, "c": 9.292}, "sites": [["Zn", "2a", 0, 0, 0], ["Pt", "2a", 0, 0, 0.3327], ["Te", "2a", 0, 0, 0.6683], ["O", "4c", 0.1882, 0.1882, 0.5041], ["O", "4c", 0.1928, 0.1928, 0.8275], ["O", "4c", 0.2003, 0.2003, 0.1671]], "relaxed_in": "r²SCAN", "starting_structure": "a guess, made by putting other elements into another crystal's structure, and relaxing or resizing it with learned potentials"}, "values": {"electron_mass_mₑ": 0.5, "electron_masses_by_direction_mₑ": {"in the ab plane": 0.43, "along c": 0.73}, "electron_density_of_states_mass_mₑ": 0.48, "effective_density_of_conduction_states_at_300_K_per_cm3": 8.4e+18, "conduction_bottom_at": "A", "distance_to_the_next_conduction_band_eV": 0.4, "hole_mass_mₑ": 5.0, "hole_masses_by_direction_mₑ": {"in the ab plane": 5.2, "along c": 4.8}, "hole_density_of_states_mass_mₑ": 5.9, "effective_density_of_valence_states_at_300_K_per_cm3": 3.6e+20, "valence_top_at": "A", "distance_to_the_next_valence_band_eV": 0.0}, "ground_state": {"method": "r²SCAN", "program": "dft", "energy_above_hull_meV_per_atom": 0, "magnetic_order": "none"}, "notes_on_the_results": {"notes": ["The gap of these bands, 0.97 eV, is well under HSE06's with spin–orbit coupling, 2.25, so their edges may be other states than the real ones, or have other shapes.", "The remaining notes are on the crystal's structure and ground state.", "Learned potentials relaxed some other structures of this formula and put them higher, and DFT didn't calculate them, so one may still be lower."], "on_the_method": {"known_error": "We have no test on bands as narrow as its holes', whose masses depend strongly on the functional, and whose real carriers often hop as small polarons."}}, "run_times": {"this_property": ["r²SCAN single point with band energies, 2 runs (18 atoms, 75 k-points): 9 s (bands at 19 k-points) and 19 s (bands at 40 k-points) on 4 vCPUs (AMD EPYC).", "r²SCAN single point with band energies, 4 runs (18 atoms, 75 k-points): from 16 s (bands at 118 k-points) to 72 s (bands at 320 k-points) on 16 vCPUs, summing to 2.4 min.", "BoltzTraP2, band interpolation and Boltzmann transport (18 atoms, 5 bands, 335 irreducible k-points): 10 s on 4 vCPUs (AMD EPYC).", "Together these used 41 vCPU-minutes."]}}